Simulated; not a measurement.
{"formula": "Fr3PbHg2F9", "space_group": "P-3m1", "property": "orbital make-up of the electronic states", "method": {"name": "r²SCAN, with Löwdin's projections of the states", "program": "our DFT code", "known_error": "In our tests on 61 crystals, our DFT code and VASP agreed within 0.05 eV on a centre and 1 point on a share nine times in ten, but another choice of orbitals often changes a share by 10 to 60% of itself, and typically moves a centre by 0.1 eV, or by 0.3 for an early metal's d and 0.7 for a metal's p."}, "notes": ["Our DFT code projects the states on free atoms' orbitals, made orthogonal by Löwdin's method, and our own script averages over energy, so counts and shares are approximate.", "A shell's centre is the mean energy of the middle 80% of its filled states, over all its element's atoms, and its marks are the means around their 10% and 90% points. Its count includes its share of the bonds, so a formally empty shell has one too.", "What a shell has below the lowest energy that is counted, as in the 2s bands of N, O and F, is left out, so its count can be short.", "Energies are from the valence-band top, and states are counted down to −12 eV, or −17 for Pb 6s and Hg 5d. A shell may have gaps between its marks, so its centre is a mean and needn't be a level. Weight in a distant band can pull a mark far out, and the centre too.", "The shares of the highest filled and the lowest empty state are means over any states that are degenerate with them. Those within 0.3 eV can differ, since a flatter band nearby can outweigh that state.", "These states are calculated without spin–orbit coupling, which would split Hg 5d and Pb 6p.", "The remaining notes are on the crystal's structure and ground state.", "Nearly all the compounds of Fr from which the hull is built are copies of like elements' compounds, so a missing competing phase is likelier than usual."], "caution": "Some of these results are doubtful; see the notes after them.", "structure": {"cell": {"a": 6.629, "c": 8.129}, "sites": [["Fr", "1a", 0, 0, 0], ["Fr", "2d", "1/3", "2/3", 0.3265], ["Pb", "1b", 0, 0, 0.5], ["Hg", "2d", "1/3", "2/3", 0.839], ["F", "3e", 0.5, 0, 0], ["F", "6i", 0.1708, 0.8292, 0.673]], "relaxed_in": "r²SCAN", "starting_structure": "a guess, made by putting other elements into another crystal's structure, with its cell estimated from like compounds, by learned potentials and a fit to DFT's volumes"}, "values": {"filled_shells": {"Pb 6s": {"electrons_per_atom": 1.8, "centre_eV": -5.23, "lower_mark_eV": -7.5, "upper_mark_eV": -0.4}, "Pb 6p": {"electrons_per_atom": 0.7, "centre_eV": -4.31, "lower_mark_eV": -6.1, "upper_mark_eV": -2.1}, "Hg 5d": {"electrons_per_atom": 9.9, "centre_eV": -4.89, "lower_mark_eV": -6.2, "upper_mark_eV": -2.2}, "F 2p": {"electrons_per_atom": 5.7, "centre_eV": -3.13, "lower_mark_eV": -5.6, "upper_mark_eV": -2.1}}, "shares_within_0.3_eV_of_the_valence_band_top_percent": {"F 2p": 61, "Pb 6s": 23, "Hg 5d": 14, "the rest": 2}, "shares_within_0.3_eV_of_the_conduction_band_bottom_percent": {"F 2p": 14, "Pb 6p": 6, "Pb 6s": 1, "the rest": 79}, "shares_of_the_highest_filled_state_percent": {"F 2p": 61, "Pb 6s": 22, "Hg 5d": 16, "the rest": 1}, "shares_of_the_lowest_empty_state_percent": {"F 2p": 11, "Pb 6p": 7, "the rest": 83}}, "ground_state": {"method": "r²SCAN", "program": "our DFT code", "energy_above_hull_meV_per_atom": 0, "magnetic_order": "none"}, "notes_on_the_results": {"notes": ["The rest of the states lies in shells that aren't named, such as most elements' outer s, or in no orbital, as between the atoms. At the conduction-band bottom it is so large that the named shells are a poor description. Most metals' empty p shells aren't projected on, so their neighbours' counts and shares take in part of that weight.", "The remaining notes are on the crystal's structure and ground state.", "Spin–orbit coupling narrows the gap in r²SCAN little, if at all. In our tests on such compounds of Pb, Bi or Po, that gap was typically 20 to 30% narrower than HSE06's, which may itself be too wide."]}, "run_times": {"this_property": ["Our DFT code, r²SCAN single point with density of states (15 atoms, 75 k-points, 700-point k-mesh for the density of states): 13 s on 16 vCPUs (AMD EPYC)."]}}